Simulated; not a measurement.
{"formula": "La2TaIr3", "space_group": "R-3m", "property": "plasma frequency and Fermi velocity", "method": {"name": "r²SCAN", "program": "The DFT code and BoltzTraP2 26.3.1", "known_error": "In our tests on 28 metals, its plasma frequencies missed the measured ones by 13% in the median and were mostly too high, most of all in the magnets Fe and FeSn, at 1.7 and 2.6 times the measured."}, "notes": ["BoltzTraP2 interpolated the bands from 231 irreducible k-points. The sums over the Fermi surface are at 300 K, without spin–orbit coupling. The plasma frequency is Drude's, unscreened. All electrons are taken to have one mean free path λ, which isn't calculated. Correlations that make electrons heavier are left out."], "values": {"plasma_frequency_eV": 4.84, "rms_fermi_velocity_1e5_m_per_s": 5.78, "resistivity_times_mean_free_path_1e-16_ohm_m2": 12.6, "lowest_plasma_frequency_eV": 4.65, "highest_plasma_frequency_eV": 5.19, "resistivity_times_mean_free_path_along_best_axis_1e-16_ohm_m2": 11.3, "resistivity_times_mean_free_path_along_worst_axis_1e-16_ohm_m2": 13.4}, "structure": {"cell": {"a": 5.835, "c": 12.295}, "sites": [["La", "6c", 0, 0, 0.3744], ["Ta", "3a", 0, 0, 0], ["Ir", "9d", 0.5, 0, 0.5]], "relaxed_in": "r²SCAN", "starting_structure": "a guess, made by putting other elements into another crystal's structure, and relaxing or resizing it with learned potentials"}, "ground_state": {"method": "r²SCAN", "program": "dft", "energy_above_hull_meV_per_atom": 0, "magnetic_order": "none"}, "notes_on_the_results": {"notes": ["The plasma frequency is 4.65 eV in the ab plane and 5.19 along c, with a root mean square of 4.84. On their own k-mesh, these sums have 0.54 states per eV and atom at the Fermi level.", "The resistivity times λ is 13.4 × 10⁻¹⁶ Ω m² in the ab plane and 11.3 along c, with a harmonic mean of 12.6."]}, "run_times": {"this_property": ["r²SCAN single point with band energies, 2 runs (6 atoms, 500 k-points): 11 s (bands at 77 k-points) and 18 s (bands at 231 k-points) on 4 vCPUs (AMD EPYC).", "r²SCAN single point with band energies (6 atoms, 500 k-points, bands at 320 k-points): 10 s on 16 vCPUs (AMD EPYC).", "BoltzTraP2, band interpolation and Boltzmann transport, 2 runs (6 atoms, 6 bands): 4 s (77 irreducible k-points) and 4 s (231 irreducible k-points) on 4 vCPUs (AMD EPYC).", "Together these used 5.1 vCPU-minutes."]}}